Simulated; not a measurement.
{"material": "Pm-3m BaNbO₃(100) on Pm-3m Mg₃NF₃(100)", "family": "metals on semiconductors and insulators", "design": {"substrate": "Mg3NF3", "film": "BaNbO3", "fit": 1}, "method": "One abrupt interface between two stoichiometric slabs in vacuum, at 0 K, with the film strained to the substrate. Indices are on the axes of each space group's standard setting. Each crystal was relaxed beforehand in r²SCAN+rVV10 in VASP. The learned potential PET-MAD ranked its faces and endings, and with D3 chose the arrangement, and but for magnetic metals and some other magnets set the film's thinning and inner displacements and each slab's far face, which DFT holds as they are. r²SCAN+rVV10 in our DFT code (PAW, 480 eV, dipole correction) relaxed up to 6 Å on each side of the interface, and the same atoms of each slab alone, for up to three pairs of endings. The values are those of the pair with the highest work of separation less the cost of its two cuts, which is the potential's less what the bare slabs gain in DFT. Band edges are those of the unstrained bulk crystals in HSE06, plus any spin–orbit shift from r²SCAN in VASP, lined up by the atoms' potentials in each slab's middle, and followed to the interface along any field there.", "check_against_measurements": {"summary": "The barriers were compared with published measurements on 249 pairs, whatever face was measured and with a pair's two barriers related by its measured gap, and were 0.45 eV off for electrons and 0.53 for holes (root mean square), with the largest misses on wide gaps. Their differences between two substrates under one metal beat predicting none, though for electrons only narrowly without the gaps of over 5 eV, but those between two metals on one substrate didn't: they were 0.44 eV off against 0.38, though 70% of those measured at 0.2 eV or more had the right sign. The works were compared with those of 62 pairs, mostly from liquid drops on ceramics or glass and then raised by 28% (the median by which the solid metals' calculated surface energies exceed their liquids' measured surface tensions), and were 0.76 J/m² too high on average, most of all on nitrides, SiC and diamond, and their differences were worse than predicting none (1.04 against 0.54 J/m²). The dipole is unchecked. Where two metals' barriers were calculated to differ by 0.65 eV or more, the measured difference was typically a third of that, so a ranking of metals is the calculation's, and may not hold in real contacts. The 25 electron barriers that were calculated at 0.6 eV or less, with 1.5 eV or more for holes, were 0.5 eV too low on average. About a fifth of the library was added after this comparison: most of its magnets, ordered alloys and semimetals, every crystal of over 24 atoms, and those with Pr, Nd or a noble gas. Eleven electron barriers with those metals, seven of them Cr's, were then 0.77 eV off, or 0.43 without Cr on BN, which was 2.2 eV too low. Three more were stopped unfinished.", "properties": {"electron barrier": {"bar": "missed, with an error in a change of substrate of 0.63 eV, against a bar of 0.40 and 1.31 for predicting no change", "least_change_taken_as_resolved": "0.65 eV"}, "hole barrier": {"bar": "missed, with an error in a change of substrate of 0.80 eV, against a bar of 0.40 and 1.71 for predicting no change", "least_change_taken_as_resolved": "0.8 eV"}}, "failed": {"a barrier's change between two metals on one substrate": "an error of 0.44 eV, against a bar of 0.40 and 0.38 for predicting no change", "work of separation": "an error in a change of 1.04 J/m², against a bar of 0.45 and 0.54 for predicting no change"}}, "known_limit": "Against measurements of liquid metals on crystals with a gap, this method's works of separation did worse than predicting no change. They are those of ideal, clean faces, and can be many times the measured ones, above all on diamond, SiC and nitrides.", "warnings": ["BaNbO₃ is taken to have no magnetic order, and so has no spin here, whether or not r²SCAN would give it a moment.", "Nothing tests how far the two crystals would react in time, or whether this interface could be grown. Other faces, endings or oxygen contents can give very different values."], "caution": "Some of these results are doubtful; see the notes after them.", "substrate": {"formula": "Mg3NF3", "space_group": "Pm-3m", "lattice_lengths_A": [4.181, 4.181, 4.181], "face": "(100)", "cells_in_the_ending": 1, "outer_planes_before_relaxing": "Mg₂NF, MgF₂ at 2.1 Å", "on_the_relaxed_bare_face": "each element's outermost atom lies at a depth of 0.0 Å for F, 0.2 Å for Mg and 0.2 Å for N", "hse06_gap_eV": 5.48, "r2scan_rvv10_gap_without_spin_orbit_coupling_eV": 4.52, "spin_orbit_coupling_included": false, "bare_ionisation_energy_eV": 6.04, "bare_electron_affinity_eV": 0.56}, "film": {"formula": "BaNbO3", "space_group": "Pm-3m", "lattice_lengths_A": [4.087, 4.087, 4.087], "face": "(100)", "cells_in_the_ending": 1, "outer_planes_before_relaxing": "NbO₂, BaO at 2.0 Å", "on_the_relaxed_bare_face": "each element's outermost atom lies at a depth of 0.0 Å for O, 0.1 Å for Nb and 1.9 Å for Ba", "note": "The lattice lengths are the unstrained crystal's, and the bare levels the strained film's.", "bare_work_function_eV": 2.67}, "fit": "1 cell of BaNbO₃(100) on 1 of Mg₃NF₃(100), with [001] along [010], in 17.5 Å² and 50 atoms; the film is strained by +2.3% and +2.3% in the plane and −1.1% along its normal", "values": {"electron_barrier_eV": 1.34, "hole_barrier_eV": 4.15, "work_of_separation_J_per_m2": 3.02, "shortest_distance_across_A": 2.07, "interface_dipole_eV": 0.78}, "standard_errors": {}, "definitions": {"electron_barrier_eV": "The substrate's conduction edge less the Fermi level.", "hole_barrier_eV": "The Fermi level less the substrate's valence edge.", "work_of_separation_J_per_m2": "The energy to part the interface into two relaxed slabs, with the film still strained.", "shortest_distance_across_A": "The shortest distance between an atom of the substrate and one of the film.", "interface_dipole_eV": "How far joining raises the film's levels against the substrate's, from where a common vacuum level puts them."}, "search": ["the learned potential PET-MAD, with D3's dispersion, relaxed 32 placings of 4 pairs of endings, and has a work of separation of 3.16 J/m² for this one", "Mg₃NF₃ ends, before relaxing and in one cell of its face, in Mg₂NF, MgF₂ at 2.1 Å", "BaNbO₃ ends, before relaxing and in one cell of its face, in NbO₂, BaO at 2.0 Å"], "other_endings": ["in the same DFT with Mg₃NF₃ ending in MgF₂, Mg₂NF at 2.1 Å and BaNbO₃ ending in BaO, NbO₂ at 2.0 Å, which ranks 0.96 J/m² behind: electron barrier 1.35 eV, hole barrier 4.14 eV, dipole +0.75 eV and work of separation 2.05 J/m², with a bare ionisation energy of 5.31 eV for Mg₃NF₃, a bare work function of 1.93 eV for BaNbO₃ and O–Mg nearest across (its joined cell's furthest atom, of Ba, moved 0.12 Å)"], "bonding": "shortest distance across 2.07 Å (O–Mg, the film's atom first); contacts within 1.17 times their covalent radii and 0.7 Å of both atoms' shortest: O–Mg 11.4 per nm² at 2.07 Å, Nb–N 5.7 per nm² at 2.15 Å", "structure": {"cell_A": [[4.181, 0.0, 0.0], [0.0, 4.181, 0.0], [0.0, 0.0, 44.8]], "symbols": "Mg F F Mg Mg N F Mg F F Mg Mg N F Mg F F Mg Mg N F Mg F F Mg Mg N F Mg F F Mg Mg N F Ba O Nb O O Ba O Nb O O Ba O Nb O O", "substrate_atoms": 35, "positions_from_the_learned_potential_A": [[2.09, 2.09, 6.93], [2.08, 4.18, 6.86], [4.18, 2.09, 6.86], [4.18, 2.09, 8.96], [2.09, 4.18, 8.96], [2.09, 2.09, 8.99], [4.18, 4.18, 9.0], [2.09, 2.09, 11.08], [2.09, 4.18, 11.08], [4.18, 2.09, 11.08], [0.0, 2.09, 13.17], [2.09, 0.0, 13.17], [2.09, 2.09, 13.17], [0.0, 0.0, 13.17], [2.09, 2.09, 15.26], [2.09, 0.0, 15.26], [0.0, 2.09, 15.26], [0.0, 2.09, 17.35], [2.09, 0.0, 17.35], [2.09, 2.09, 17.35], [0.0, 0.0, 17.35], [2.09, 2.09, 19.45], [2.09, 0.0, 19.45], [0.0, 2.09, 19.45], [0.0, 2.09, 21.52], [2.09, 0.0, 21.52], [2.09, 2.09, 21.55], [0.0, 0.0, 21.56], [2.09, 2.09, 23.62], [2.09, 0.0, 23.68], [0.0, 2.09, 23.68], [0.0, 2.09, 25.76], [2.1, 0.0, 25.76], [2.09, 2.09, 25.75], [0.01, 0.0, 25.68], [0.02, 0.01, 37.8], [2.09, 2.09, 37.94], [2.1, 2.1, 35.97], [2.1, 0.0, 35.96], [0.01, 2.1, 35.96], [0.01, 0.0, 33.88], [2.1, 2.1, 33.93], [2.1, 2.1, 31.89], [2.1, 0.0, 31.89], [0.01, 2.1, 31.89], [0.0, 4.18, 29.81], [2.1, 2.1, 29.87], [2.1, 2.09, 27.87], [2.1, 0.0, 27.85], [0.01, 2.09, 27.85]], "relaxed_positions_A": [[2.09, 2.09, 6.93], [2.08, 4.18, 6.86], [4.18, 2.09, 6.86], [4.18, 2.09, 8.96], [2.09, 4.18, 8.96], [2.09, 2.09, 8.99], [4.18, 4.18, 9.0], [2.09, 2.09, 11.08], [2.09, 4.18, 11.08], [4.18, 2.09, 11.08], [0.0, 2.09, 13.17], [2.09, 0.0, 13.17], [2.09, 2.09, 13.17], [0.0, 0.0, 13.17], [2.09, 2.09, 15.26], [2.09, 0.0, 15.26], [0.0, 2.09, 15.26], [0.0, 2.09, 17.35], [2.09, 0.0, 17.35], [2.09, 2.09, 17.35], [0.0, 0.0, 17.35], [2.09, 2.09, 19.45], [2.09, 0.0, 19.45], [0.0, 2.09, 19.45], [0.0, 2.09, 21.55], [2.09, 0.0, 21.54], [2.09, 2.09, 21.54], [0.0, 0.0, 21.55], [2.09, 2.09, 23.63], [2.09, 0.0, 23.65], [0.0, 2.09, 23.65], [0.0, 2.09, 25.77], [2.09, 0.0, 25.77], [2.09, 2.09, 25.74], [0.0, 0.0, 25.63], [0.01, 0.0, 37.79], [2.09, 2.09, 37.93], [2.1, 2.09, 35.96], [2.1, 0.0, 35.95], [0.0, 2.09, 35.95], [0.0, 0.0, 33.88], [2.09, 2.09, 33.92], [2.09, 2.09, 31.89], [2.09, 0.0, 31.89], [0.0, 2.09, 31.89], [0.0, 4.18, 29.82], [2.09, 2.09, 29.86], [2.09, 2.09, 27.89], [2.09, 0.0, 27.84], [0.0, 2.09, 27.84]], "largest_force_eV_per_A": 0.018}, "notes_on_the_results": {"warnings": ["The slab of Mg₃NF₃ carries a field, by which its levels are put 0.28 eV lower at the interface than in its middle. The values are less sure for that."]}, "run_times": ["structure search with the learned potential PET-MAD and D3 (50 atoms): 170 s on 16 vCPUs (AMD EPYC).", "r²SCAN+rVV10 potentials and edges of a bulk crystal in our DFT code (7 atoms): 17 s on 16 vCPUs (Intel Xeon).", "HSE06 band edges of a bulk crystal in our DFT code (7 atoms): 4 s on 16 vCPUs (Intel Xeon).", "r²SCAN+rVV10 relaxation of a slab in our DFT code, 3 runs (15 to 50 atoms): 54 to 942 s each on 16 vCPUs (Intel Xeon).", "r²SCAN+rVV10 single point of a slab in our DFT code, 3 runs (15 to 50 atoms): 40 to 158 s each on 16 vCPUs (AMD EPYC, Intel Xeon).", "r²SCAN+rVV10 relaxation of a slab in our DFT code, 3 runs (35 to 50 atoms): 25 to 118 s each on 16 vCPUs (AMD EPYC, Intel Xeon).", "r²SCAN+rVV10 single point of a slab in our DFT code, 3 runs (35 to 50 atoms): 47 to 95 s each on 16 vCPUs (Intel Xeon)."]}